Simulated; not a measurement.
{"property": "how strain changes a point defect's energies", "host": "β-Ga2O3", "formula": "Ga2O3", "defect": "Li on a site of Ga paired with N on a site of O", "symbol": "Li_Ga–N_O", "method": "Plane-wave PAW DFT, in a supercell of 170 sites with one k-point away from Γ, Gaussian smearing of 0.01 eV and no symmetry, at 0 K and without vibrations, dispersion or spin–orbit coupling. Each charge starts from its own lowest site, structure and spin, which a search of many sites, rebonded shapes and random moves had found in r²SCAN and HSE06, without strain and with an older build. HSE06 relaxed the atoms to 0.005 eV/Å without strain, and to 0.01 at each strain of the series. DD-r²SCAN and r²SCAN each moved the atoms again, without strain. Each method has its own lattice and elastic constants, and its cutoff's middle is 510 eV in HSE06, 570 eV in DD-r²SCAN and 570 eV in r²SCAN. DD-r²SCAN is a dielectric-dependent global hybrid on r²SCAN, whose 26.5% of exact exchange is the inverse of r²SCAN's optical permittivity. G₀W₀ gives only the slope of the host's gap, on r²SCAN's orbitals and lattice and among 4×2×2 k-points, and warned that its gap or screening isn't converged. Each relaxed cell was searched for lower electronic states, with an open shell's net spin held. A strained one starts from the unstrained structure and magnetic order, so another form may come lower under strain. Dipoles come from the stress less the perfect supercell's, averaged over the defect's own symmetry. Charged formation energies have Kumagai and Oba's correction, with r²SCAN's static permittivity and its slope in the strain. Their dipoles take the band edge's own slope, in place of the program's estimated offset.", "known_error": "Against measurements, and as a share of their mean size, HSE06 missed the volumes of 12 dopants in Si, Ge, GaAs and diamond by 20% on average, the pressure shifts of 16 levels in Si, Ge, GaAs and InP by 19%, and the traceless dipoles of 6 defects in Si and diamond by 26%, with every clear sign right. Most of those levels' shifts are largely the band's own. No other host was checked, and so no oxide or nitride.", "definitions": "Strain and stress are positive in tension. The conventional cell's a lies along x and its b in the plane of x and y, and tensors are listed as xx, yy, zz, yz, xz and xy. The elastic dipole is minus the formation energy's slope in the strain, with the atoms' chemical potentials fixed. The relaxation volume is that energy's slope in the pressure, where 1 Å³ is 6.24 meV/GPa. It's the crystal's change of volume at a fixed number of sites. An atom's listed neighbours are only its nearest, and may leave out bonds that are over about a tenth longer. A charged defect's values depend on where its electrons go, and have the Fermi level tied to the valence band's top unless they name the conduction band. Where a strain splits either edge, dipoles and slopes take its mean, while the series takes the highest valence state and the lowest conduction one. Under biaxial strain the crystal is a film on the named plane with a free face, and under uniaxial stress a bar along the named direction with free sides, both by linear elasticity. The values hold only for the printed form and its copies under the host's symmetry. Any form on an unlike site or along an unlike bond wasn't strained, though it can lie close in energy and have slopes of the other sign.", "notes": ["By the search it can also take the charge -3, -2, 0 and +5, at which it wasn't strained.", "All the methods share a supercell and k-point that needn't have the host's symmetry. Where an unpaired electron has nearly equal orbitals to choose from, that can pick one or turn the dipole."], "host_crystal": {"space_group": "C2/m", "a_b_c_Å": {"HSE06": [12.279, 3.042, 5.808], "DD-r²SCAN": [12.163, 3.017, 5.77], "r²SCAN": [12.256, 3.04, 5.809]}, "β_in_HSE06_degrees": 103.8, "volume_per_atom_Å3": {"HSE06": 10.53, "DD-r²SCAN": 10.28, "r²SCAN": 10.51}, "bulk_modulus_GPa": {"HSE06": 181, "DD-r²SCAN": 197, "r²SCAN": 181}, "elastic_constants_in_HSE06_GPa": {"C11": 246, "C12": 127, "C13": 135, "C15": -19, "C22": 357, "C23": 81, "C25": 14, "C33": 358, "C35": 8, "C44": 52, "C46": 18, "C55": 76, "C66": 99}, "band_gap_eV": {"HSE06": 4.19, "DD-r²SCAN": 5.74, "r²SCAN": 3.02}, "gap_under_pressure_meV_per_GPa": {"HSE06": 46.3, "DD-r²SCAN": 44.7, "r²SCAN": 45.0, "G₀W₀": 53.8}, "dipole_to_add_per_unit_charge_for_the_conduction_band_in_HSE06_eV": [8.4, 7.8, 9.0, 0.0, -0.6, 0.0]}, "states": [{"charge": 3, "net_spin_μB": 0, "structure_in_HSE06": {"point_group_within_0.1_Å": "1", "in_words": "One N lies between the sites, with 2 O at 1.22 to 1.25 Å. One Li lies between the sites, with 1 O at 1.70 Å, 3 O at 1.90 to 1.95 Å and 1 Ga at 2.35 Å. A site of O, which in the perfect crystal has 3 neighbours at a mean 1.87 Å, is empty, with 2 Ga at 2.09 to 2.20 Å from its middle. A site of Ga, which in the perfect crystal has 4 neighbours at a mean 1.84 Å, is empty, with 2 O at 1.33 to 1.35 Å and 1 O at 1.95 Å from its middle. The host's other largest moves are O by 0.68 Å, O by 0.65 Å and Ga by 0.31 Å.", "nearest_atoms_Å": ["Li -0.78 1.00 0.71", "N 0.94 -0.45 -0.08", "O 1.40 0.15 -1.03", "O 0.89 0.14 1.02", "O -0.66 2.06 -0.61", "O -1.33 1.93 2.32", "O -2.62 0.43 0.39", "Ga 0.70 -2.65 -0.11", "Ga -2.75 -1.02 -0.84", "Ga -2.48 0.43 2.24"]}, "Bader_charges_and_volumes_in_HSE06": "N +0.51 e and 8.4 Å³; Li +0.87 e and 2.6 Å³; the perfect host's Ga +2.01 e and 7.7 Å³; the perfect host's O -1.34 e and 12.4 Å³", "elastic_dipole_eV": {"HSE06": [10.6, 11.3, 7.0, -1.0, 1.3, -2.4], "r²SCAN": [9.1, 9.9, 6.4, -0.9, 0.9, -2.3]}, "relaxation_volume_Å3": {"HSE06": 8.7, "DD-r²SCAN": 7.9, "r²SCAN": 7.7}, "relaxation_volume_with_the_Fermi_level_at_the_conduction_band_Å3": {"HSE06": 31.0, "DD-r²SCAN": 29.4, "r²SCAN": 29.3}, "slopes_of_the_formation_energy": {"meV_per_%_of_biaxial_strain": {"(0 0 1)": {"HSE06": -179, "DD-r²SCAN": -182, "r²SCAN": -152}}, "meV_per_%_of_strain_under_uniaxial_stress": {"[1 0 0]": {"HSE06": -55, "DD-r²SCAN": -63, "r²SCAN": -45}}}}, {"charge": 2, "net_spin_μB": 1, "structure_in_HSE06": {"point_group_within_0.04_Å": "1", "in_words": "One Li lies between the sites, with 1 O at 1.72 Å, 3 O at 1.88 to 2.12 Å, 1 N at 2.15 Å and 1 Ga at 2.43 Å. One N lies between the sites, with 2 O at 1.32 to 1.33 Å and 1 Ga at 2.06 Å. A site of O, which in the perfect crystal has 3 neighbours at a mean 1.87 Å, is empty, with 1 Ga at 1.97 Å and 1 Ga at 2.20 Å from its middle. A site of Ga, which in the perfect crystal has 4 neighbours at a mean 1.84 Å, is empty, with 2 O at 1.43 to 1.53 Å and 1 O at 1.96 Å from its middle. The host's other largest moves are O by 0.66 Å and O by 0.58 Å. The largest moments, in μB, are 0.50 on N, 0.20 on O and 0.18 on O.", "nearest_atoms_Å": ["N 0.87 -0.43 -0.08", "Li -0.69 0.88 0.64", "O 0.97 0.15 1.12", "O 1.58 0.15 -1.03", "O -0.67 2.12 -0.56", "Ga 0.66 -2.48 -0.09", "O -2.63 0.48 0.41", "O -1.33 1.98 2.34", "Ga -2.75 -0.97 -0.81", "Ga -2.45 0.49 2.26"]}, "Bader_charges_and_volumes_in_HSE06": "Li +0.88 e and 2.7 Å³; N +0.12 e and 9.5 Å³", "elastic_dipole_eV": {"HSE06": [7.1, 6.7, -0.5, -0.6, 2.9, -4.7], "DD-r²SCAN": [7.4, 6.1, -1.2, -0.6, 3.3, -4.7], "r²SCAN": [6.2, 5.6, -0.8, -0.6, 2.6, -4.5]}, "relaxation_volume_Å3": {"HSE06": 4.4, "DD-r²SCAN": 3.9, "r²SCAN": 3.7}, "relaxation_volume_with_the_Fermi_level_at_the_conduction_band_Å3": {"HSE06": 19.3, "DD-r²SCAN": 18.2, "r²SCAN": 18.2}, "slopes_of_the_formation_energy": {"meV_per_%_of_biaxial_strain": {"(0 0 1)": {"HSE06": -145, "DD-r²SCAN": -148, "r²SCAN": -127}}, "meV_per_%_of_strain_under_uniaxial_stress": {"[1 0 0]": {"HSE06": -63, "DD-r²SCAN": -71, "r²SCAN": -57}}}}, {"charge": 1, "net_spin_μB": 2, "structure_in_HSE06": {"point_group_within_0.04_Å": "1", "in_words": "One Li lies between the sites, with 3 O at 1.76 to 1.92 Å. One N lies between the sites, with 1 O at 1.26 Å. A site of Ga, which in the perfect crystal has 4 neighbours at a mean 1.84 Å, is empty, with 1 O at 1.33 Å, 1 O at 1.92 Å and 1 O at 2.08 Å from its middle. A site of O, which in the perfect crystal has 3 neighbours at a mean 1.91 Å, is empty, with 2 Ga at 2.16 to 2.18 Å from its middle. The host's other largest moves are O by 0.83 Å. The largest moments, in μB, are 1.25 on N and 0.44 on O.", "nearest_atoms_Å": ["Li -0.34 0.31 -1.50", "N 0.05 -0.50 0.69", "O -0.50 -1.14 -0.24", "O -1.18 1.66 -0.73", "O 1.37 0.10 -1.96", "Ga -0.01 -1.57 2.61", "Ga -0.06 1.78 2.62"]}, "Bader_charges_and_volumes_in_HSE06": "Li +0.89 e and 2.8 Å³; N -0.02 e and 12.7 Å³", "elastic_dipole_eV": {"HSE06": [7.7, 5.7, 8.2, -1.1, -1.2, -1.1], "DD-r²SCAN": [7.0, 5.0, 8.0, -1.2, -1.2, -1.1], "r²SCAN": [6.3, 4.6, 7.4, -1.1, -1.4, -1.0]}, "relaxation_volume_Å3": {"HSE06": 6.4, "DD-r²SCAN": 5.4, "r²SCAN": 5.4}, "relaxation_volume_with_the_Fermi_level_at_the_conduction_band_Å3": {"HSE06": 13.8, "DD-r²SCAN": 12.5, "r²SCAN": 12.6}, "slopes_of_the_formation_energy": {"meV_per_%_of_biaxial_strain": {"(0 0 1)": {"HSE06": -82, "DD-r²SCAN": -68, "r²SCAN": -61}}, "meV_per_%_of_strain_under_uniaxial_stress": {"[1 0 0]": {"HSE06": -30, "DD-r²SCAN": -25, "r²SCAN": -21}}}}], "levels": [{"transition": "(+3/+2)", "above_the_valence_band_eV": {"HSE06": 1.87, "DD-r²SCAN": 2.32, "r²SCAN": 0.92}, "growth_of_its_distance_from_the_valence_band_meV_per_GPa": {"HSE06": -27, "DD-r²SCAN": -25, "r²SCAN": -25}, "growth_of_its_distance_from_the_conduction_band_meV_per_GPa": {"HSE06": 73, "DD-r²SCAN": 70, "r²SCAN": 70}}, {"transition": "(+2/+1)", "notes": ["These charges' lowest forms are different centres, on unlike sites, along unlike axes or with their parts exchanged. So this level and its shifts hold only if the defect can move from one to the other."], "above_the_valence_band_eV": {"HSE06": 2.04, "DD-r²SCAN": 2.48, "r²SCAN": 1.02}, "growth_of_its_distance_from_the_valence_band_meV_per_GPa": {"HSE06": 12, "DD-r²SCAN": 9, "r²SCAN": 10}, "growth_of_its_distance_from_the_conduction_band_meV_per_GPa": {"HSE06": 34, "DD-r²SCAN": 35, "r²SCAN": 35}}], "agreement_of_the_methods": "Each of the defect's volumes and slopes has 3 methods. Of the 16 that aren't close to zero, they agree on every sign, and their range is a median 15% of the largest size. They agree on the order of the charges' volumes.", "series_in_HSE06": {"hydrostatic_pressure": {"volume_change_%": [-1.5, 0.0, 1.5], "pressure_GPa": [2.8, 0.0, -2.63], "band_gap_eV": [4.316, 4.19, 4.065], "charge_+3": {"change_in_formation_energy_meV": [143, 0, -158], "the_same_at_the_conduction_band_meV": [521, 0, -533], "mean_distance_from_N_to_its_2_nearest_O_Å": [1.231, 1.232, 1.232], "mean_distance_from_Li_to_its_2_nearest_O_Å": [1.795, 1.801, 1.807]}, "charge_+2": {"change_in_formation_energy_meV": [69, 0, -84], "the_same_at_the_conduction_band_meV": [321, 0, -334], "mean_distance_from_Li_to_its_2_nearest_O_Å": [1.795, 1.8, 1.805], "mean_distance_from_N_to_its_2_nearest_O_Å": [1.327, 1.328, 1.329]}, "charge_+1": {"change_in_formation_energy_meV": [99, 0, -116], "the_same_at_the_conduction_band_meV": [225, 0, -242], "mean_distance_from_Li_to_its_3_nearest_O_Å": [1.817, 1.824, 1.831], "mean_distance_from_N_to_its_1_nearest_O_Å": [1.26, 1.258, 1.256]}, "(+3/+2)_above_the_valence_band_eV": [1.795, 1.869, 1.943], "(+2/+1)_between_different_centres_above_the_valence_band_eV": [2.072, 2.042, 2.009]}, "biaxial_strain_on_(0 0 1)": {"strain_%": [-2.0, -1.0, 0.0, 1.0, 2.0], "stress_GPa": [-7.17, -3.62, 0.0, 3.62, 7.17], "volume_change_per_unit_strain": 1.39, "band_gap_eV": [4.386, 4.293, 4.19, 4.038, 3.861], "rise_of_the_valence_top_beyond_its_mean_slope_meV": [-2, -1, 0, 41, 98], "charge_+3": {"change_in_formation_energy_meV": [261, 153, 0, -76, -151], "the_same_at_the_conduction_band_meV": [848, 461, 0, -532, -1139], "mean_distance_from_N_to_its_2_nearest_O_Å": [1.231, 1.231, 1.232, 1.232, 1.233], "mean_distance_from_Li_to_its_2_nearest_O_Å": [1.789, 1.794, 1.801, 1.81, 1.818]}, "charge_+2": {"change_in_formation_energy_meV": [211, 124, 0, -82, -172], "the_same_at_the_conduction_band_meV": [603, 330, 0, -386, -830], "mean_distance_from_Li_to_its_2_nearest_O_Å": [1.792, 1.795, 1.8, 1.806, 1.812], "mean_distance_from_N_to_its_2_nearest_O_Å": [1.327, 1.327, 1.328, 1.328, 1.329]}, "charge_+1": {"change_in_formation_energy_meV": [74, 59, 0, -64, -156], "the_same_at_the_conduction_band_meV": [269, 162, 0, -216, -486], "mean_distance_from_Li_to_its_3_nearest_O_Å": [1.82, 1.82, 1.824, 1.831, 1.843], "mean_distance_from_N_to_its_1_nearest_O_Å": [1.26, 1.259, 1.258, 1.256, 1.255]}, "(+3/+2)_above_the_valence_band_eV": [1.819, 1.84, 1.869, 1.863, 1.848], "(+2/+1)_between_different_centres_above_the_valence_band_eV": [1.904, 1.977, 2.042, 2.06, 2.057]}, "uniaxial_stress_along_[1 0 0]": {"strain_%": [-1.0, 0.0, 1.0], "stress_GPa": [-1.6, 0.0, 1.59], "volume_change_per_unit_strain": 0.39, "band_gap_eV": [4.221, 4.19, 4.157], "charge_+3": {"change_in_formation_energy_meV": [46, 0, -51], "the_same_at_the_conduction_band_meV": [138, 0, -151], "mean_distance_from_N_to_its_2_nearest_O_Å": [1.232, 1.232, 1.232], "mean_distance_from_Li_to_its_2_nearest_O_Å": [1.796, 1.801, 1.808]}, "charge_+2": {"change_in_formation_energy_meV": [56, 0, -63], "the_same_at_the_conduction_band_meV": [118, 0, -130], "mean_distance_from_Li_to_its_2_nearest_O_Å": [1.795, 1.8, 1.806], "mean_distance_from_N_to_its_2_nearest_O_Å": [1.328, 1.328, 1.328]}, "charge_+1": {"change_in_formation_energy_meV": [23, 0, -33], "the_same_at_the_conduction_band_meV": [54, 0, -66], "mean_distance_from_Li_to_its_3_nearest_O_Å": [1.822, 1.824, 1.826], "mean_distance_from_N_to_its_1_nearest_O_Å": [1.26, 1.258, 1.256]}, "(+3/+2)_above_the_valence_band_eV": [1.879, 1.869, 1.857], "(+2/+1)_between_different_centres_above_the_valence_band_eV": [2.009, 2.042, 2.072]}}, "run_times": ["HSE06 relaxation and search for lower states of the perfect supercell, in the DFT code (170 atoms): 29 s on one H200.", "HSE06 relaxation and search for lower states, in the DFT code, 3 runs (170 atoms): 37 to 51 s each on one H100.", "HSE06 relaxations and searches for lower states under strain of the perfect supercell, in the DFT code, 2 runs (170 atoms): 53 to 57 s each on one H200.", "HSE06 relaxations and searches for lower states under strain of the perfect supercell, in the DFT code (170 atoms): 91 s on one H100.", "HSE06 relaxations and searches for lower states under strain, in the DFT code, 3 runs (170 atoms): 201 to 315 s each on one H100.", "DD-r²SCAN relaxation and search for lower states of the perfect supercell, in the DFT code (170 atoms): 42 s on one H200.", "DD-r²SCAN relaxation and search for lower states, in the DFT code, 3 runs (170 atoms): 45 to 59 s each on one H100.", "r²SCAN relaxation and search for lower states of the perfect supercell, in the DFT code (170 atoms): 139 s on 8 vCPUs (AMD EPYC).", "r²SCAN relaxation and search for lower states, in the DFT code, 3 runs (170 atoms): 326 to 602 s each on 8 vCPUs (AMD EPYC, Intel Xeon)."]}